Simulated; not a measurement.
{"series": "Substitutional P at the ⟨100⟩ edge dislocation in bcc elements", "what_changes": "the host", "about": "These values are gathered from the members' own records, and the series may have further members that aren't given here. A pair of members is compared in the methods that have both. The methods disagree on it if two put it in opposite orders, each by more than any stated margin, and it's otherwise too close to tell if one is within that margin. Signs are counted likewise. A percentage is null where the mean size is within the margin. Agreement between methods doesn't show that they're right.", "quantities": [{"quantity": "the binding energy at the best place found, in eV (positive for attraction)", "methods_and_checks": ["Plane-wave PAW DFT, on periodic arrays of dislocations 1 to 4 nm apart. PBEsol relaxed the structures, or RPBE those of Fe, Co and Ni, and the other methods are single points. This kind of calculation narrowly missed its check against measurements. r²SCAN gave 9 of 13 bindings within a factor of 1.5 (median error 18%), while H in Al, N in Fe, O in Ta and Ag in Al were 36 to 70% too weak. Differences between like cases had 13 of 16 signs right, but a median error of 53%, where 50% was allowed. That covers only the hosts Al, Fe, Ni, Cu, Ag, Ta and W."], "members": [{"member": "Mo", "PBEsol": 2.61, "r²SCAN": 2.77, "RPBE": 2.55}, {"member": "Ta", "PBEsol": 2.98, "r²SCAN": 3.07, "RPBE": 2.88}, {"member": "W", "PBEsol": 3.18, "r²SCAN": 3.46, "RPBE": 3.11}], "agreement": {"margin": 0.03, "all methods": {"on_each_member's_sign": {"agree": 3, "disagree": 0}, "on_each_pair's_order": {"agree": 3, "disagree": 0}}, "r²SCAN against PBEsol": {"on_each_member's_sign": {"agree": 3, "disagree": 0}, "on_each_pair's_order": {"agree": 3, "disagree": 0}, "mean_difference": 0.177, "mean_absolute_difference_as_percent_of_the_mean_size": 6.0, "mean_absolute_difference_in_changes_between_members_as_percent_of_their_mean_size": 33.3}, "RPBE against PBEsol": {"on_each_member's_sign": {"agree": 3, "disagree": 0}, "on_each_pair's_order": {"agree": 3, "disagree": 0}, "mean_difference": -0.0767, "mean_absolute_difference_as_percent_of_the_mean_size": 2.6, "mean_absolute_difference_in_changes_between_members_as_percent_of_their_mean_size": 7.0}}}]}